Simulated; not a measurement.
{"formula": "Co2NiPd6", "space_group": "Fmmm", "property": "orbital make-up of the electronic states", "method": {"name": "r²SCAN, with Löwdin's projections of the states", "program": "our DFT code", "known_error": "In our tests on 61 crystals, our DFT code and VASP agreed within 0.05 eV on a centre and 1 point on a share nine times in ten, but another choice of orbitals often changes a share by 10 to 60% of itself, and typically moves a centre by 0.1 eV, or by 0.3 for an early metal's d and 0.7 for a metal's p."}, "notes": ["Our DFT code projects the states on free atoms' orbitals, made orthogonal by Löwdin's method, and our own script averages over energy, so counts and shares are approximate.", "A shell's centre is the mean energy of the middle 80% of its filled states, over all its element's atoms, and its marks are the means around their 10% and 90% points. Its count includes its share of the bonds, so a formally empty shell has one too.", "Energies are from the Fermi level, and states are counted down to −12 eV. A shell may have gaps between its marks, so its centre is a mean and needn't be a level. Weight in a distant band can pull a mark far out, and the centre too.", "Densities of states are of both spins, and are converged to about 5%, except beside narrow peaks and in dips. Those at the Fermi level are averaged over about 0.1 eV, so beside a steep edge they take in its tail.", "The rest of the states lies in shells that aren't named, such as most elements' outer s, or in no orbital, as between the atoms. Most metals' empty p shells aren't projected on, so their neighbours' counts and shares take in part of that weight.", "The remaining notes are on the crystal's structure and ground state.", "r²SCAN can give a metal moments that are too large, or that the real one lacks, and can choose the wrong order."], "structure": {"cell": {"a": 3.833, "b": 11.21, "c": 11.528}, "sites": [["Co", "8i", 0, 0, 0.3338], ["Ni", "4a", 0, 0, 0], ["Pd", "8h", 0, 0.3423, 0], ["Pd", "16m", 0, 0.1575, 0.1669]], "relaxed_in": "r²SCAN", "starting_structure": "a guess, made by putting other elements into another crystal's structure, and relaxing or resizing it with learned potentials"}, "values": {"filled_shells": {"Co 3d": {"electrons_per_atom": 7.6, "centre_eV": -2.76, "lower_mark_eV": -4.9, "upper_mark_eV": -0.6}, "Ni 3d": {"electrons_per_atom": 8.7, "centre_eV": -2.01, "lower_mark_eV": -4.0, "upper_mark_eV": -0.5}, "Pd 4d": {"electrons_per_atom": 9.3, "centre_eV": -2.9, "lower_mark_eV": -5.0, "upper_mark_eV": -0.9}}, "states_at_the_fermi_level_per_eV_per_atom": 0.8, "mean_states_per_eV_per_atom_in_ranges_from_the_fermi_level": {"−1.5 to 0 eV": 1.59, "−0.3 to 0 eV": 0.88, "0 to 0.3 eV": 0.62, "0 to 1.5 eV": 0.68}, "shares_at_the_fermi_level_percent": {"Pd 4d": 37, "Co 3d": 31, "Ni 3d": 21, "the rest": 12}, "states_at_the_fermi_level_per_eV_per_atom_of_its_element": {"Co 3d": 1.13, "Ni 3d": 1.49, "Pd 4d": 0.44}}, "ground_state": {"method": "r²SCAN", "program": "our DFT code", "energy_above_hull_meV_per_atom": 0, "magnetic_order": "ferromagnetic"}, "notes_on_the_results": {"notes": ["Within 1.5 eV of the Fermi level the density of states, per eV and atom and averaged over about 0.1 eV, is highest (2.21) at −1.30 eV. Within 1.5 eV of the Fermi level it is lowest (0.32) at the upper end of that range."]}, "run_times": {"this_property": ["Our DFT code, r²SCAN single point with density of states (9 atoms, 10×10×10 k-mesh, 19×19×19 k-mesh for the density of states, spin-polarised): 3.6 min on 16 vCPUs (AMD EPYC)."]}}